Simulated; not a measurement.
{"series": "The slip by 1/2[1 -1 0] on (1 1 1), in the shuffle set in zinc-blende GaSb, by biaxial strain", "what_changes": "the biaxial strain", "about": "These values are gathered from the members' own records, and the series may have further members that aren't given here. A pair of members is compared in the methods that have both. The methods disagree on it if two put it in opposite orders, each by more than any stated margin, and it's otherwise too close to tell if one is within that margin. Signs are counted likewise. A percentage is null where the mean size is within the margin. Agreement between methods doesn't show that they're right.", "quantities": [{"quantity": "the highest energy on the straight path, in mJ/m²", "methods_and_checks": [{"for": ["−2% of biaxial strain", "+2% of biaxial strain"], "about": "r²SCAN relaxed a member in the DFT code, with plane waves and PAW, and any other functional is a single point on that structure, scaled to its own volume but for HSE06 and TASK. The strain lies in the fault's plane, and the crystal is free along the normal. The energy of slip hasn't been checked against measurements. The effect of strain or of carriers hasn't been checked against measurements."}, {"for": ["none"], "about": "r²SCAN relaxed a member in the DFT code, with plane waves and PAW, and any other functional is a single point on that structure, scaled to its own volume but for HSE06 and TASK. The energy of slip hasn't been checked against measurements."}], "members": [{"member": "−2% of biaxial strain", "note": "In HSE06 the DFT code warned of gap_may_close. That is a numerical caution on a cell with little or no gap, and not a finding.", "r2SCAN": 1012.0, "HSE06": 1053.0, "PBEsol": 802.0, "LDA": 837.0}, {"member": "none", "note": "In HSE06 the DFT code warned of gap_may_close. That is a numerical caution on a cell with little or no gap, and not a finding.", "r2SCAN": 1058.0, "HSE06": 1098.0, "PBEsol": 871.0, "LDA": 910.0}, {"member": "+2% of biaxial strain", "note": "In HSE06 the DFT code warned of gap_may_close. That is a numerical caution on a cell with little or no gap, and not a finding.", "r2SCAN": 1082.0, "HSE06": 1113.0, "PBEsol": 903.0, "LDA": 944.0}], "agreement": {"margin": 5.0, "all methods": {"on_each_member's_sign": {"agree": 3, "disagree": 0}, "on_each_pair's_order": {"agree": 3, "disagree": 0}}, "HSE06 against r2SCAN": {"on_each_member's_sign": {"agree": 3, "disagree": 0}, "on_each_pair's_order": {"agree": 3, "disagree": 0}, "mean_difference": 37.3, "mean_absolute_difference_as_percent_of_the_mean_size": 3.6, "mean_absolute_difference_in_changes_between_members_as_percent_of_their_mean_size": 14.3}, "PBEsol against r2SCAN": {"on_each_member's_sign": {"agree": 3, "disagree": 0}, "on_each_pair's_order": {"agree": 3, "disagree": 0}, "mean_difference": -192.0, "mean_absolute_difference_as_percent_of_the_mean_size": 18.3, "mean_absolute_difference_in_changes_between_members_as_percent_of_their_mean_size": 44.3}, "LDA against r2SCAN": {"on_each_member's_sign": {"agree": 3, "disagree": 0}, "on_each_pair's_order": {"agree": 3, "disagree": 0}, "mean_difference": -154.0, "mean_absolute_difference_as_percent_of_the_mean_size": 14.6, "mean_absolute_difference_in_changes_between_members_as_percent_of_their_mean_size": 52.9}}}, {"quantity": "the highest energy on the path that relaxes sideways, in mJ/m²", "methods_and_checks": [{"for": ["−2% of biaxial strain", "+2% of biaxial strain"], "about": "r²SCAN relaxed a member in the DFT code, with plane waves and PAW, and any other functional is a single point on that structure, scaled to its own volume but for HSE06 and TASK. The strain lies in the fault's plane, and the crystal is free along the normal. The energy of slip hasn't been checked against measurements. The effect of strain or of carriers hasn't been checked against measurements."}, {"for": ["none"], "about": "r²SCAN relaxed a member in the DFT code, with plane waves and PAW, and any other functional is a single point on that structure, scaled to its own volume but for HSE06 and TASK. The energy of slip hasn't been checked against measurements."}], "members": [{"member": "−2% of biaxial strain", "note": "In HSE06 the DFT code warned of gap_may_close. That is a numerical caution on a cell with little or no gap, and not a finding.", "r2SCAN": 931.0, "HSE06": 984.0, "PBEsol": 713.0, "LDA": 740.0}, {"member": "none", "note": "In HSE06 the DFT code warned of gap_may_close. That is a numerical caution on a cell with little or no gap, and not a finding.", "r2SCAN": 981.0, "HSE06": 1028.0, "PBEsol": 782.0, "LDA": 814.0}, {"member": "+2% of biaxial strain", "note": "In HSE06 the DFT code warned of gap_may_close. That is a numerical caution on a cell with little or no gap, and not a finding.", "r2SCAN": 1009.0, "HSE06": 1044.0, "PBEsol": 823.0, "LDA": 859.0}], "agreement": {"margin": 5.0, "all methods": {"on_each_member's_sign": {"agree": 3, "disagree": 0}, "on_each_pair's_order": {"agree": 3, "disagree": 0}}, "HSE06 against r2SCAN": {"on_each_member's_sign": {"agree": 3, "disagree": 0}, "on_each_pair's_order": {"agree": 3, "disagree": 0}, "mean_difference": 45.0, "mean_absolute_difference_as_percent_of_the_mean_size": 4.6, "mean_absolute_difference_in_changes_between_members_as_percent_of_their_mean_size": 23.1}, "PBEsol against r2SCAN": {"on_each_member's_sign": {"agree": 3, "disagree": 0}, "on_each_pair's_order": {"agree": 3, "disagree": 0}, "mean_difference": -201.0, "mean_absolute_difference_as_percent_of_the_mean_size": 20.6, "mean_absolute_difference_in_changes_between_members_as_percent_of_their_mean_size": 41.0}, "LDA against r2SCAN": {"on_each_member's_sign": {"agree": 3, "disagree": 0}, "on_each_pair's_order": {"agree": 3, "disagree": 0}, "mean_difference": -169.0, "mean_absolute_difference_as_percent_of_the_mean_size": 17.4, "mean_absolute_difference_in_changes_between_members_as_percent_of_their_mean_size": 52.6}}}]}